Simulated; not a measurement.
{"film": "amorphous In–Zn oxide (In:Zn = 1:3)", "defect": "an added H₂ molecule", "series": "H₂ molecules in amorphous In–Zn oxide (In:Zn = 1:3), from site to site", "method": "Plane-wave PAW DFT in our DFT code, at the one k-point (¼, ¼, ¼) and at the film's own fixed lattice. r²SCAN found the structures, with the middle of a smooth cutoff at 330 eV in the searches and then at 540 eV. HSE06, DD-PBE0 and HISS are single points at those structures, at 510 eV. DD-PBE0 has 1/ε∞ = 0.252 of exact exchange, by the film's calculated ε∞, and HISS is a double range-separated hybrid. An even number of electrons was relaxed without spin, and then tested for a lower magnetic state in r²SCAN, but in the hybrids only at saddles with a narrow gap. \"HSE06, relaxed\" is no single point, but has each structure converged again in HSE06. At each charge DFT relaxed starting structures about the site, and for a full shell that stayed there a learned potential proposed more. The lowest form at the site was taken, which needn't be the lowest in the cell. Where hops were searched, it then settled, step by step, into any lower minimum that it reaches with its electrons kept, either over less than 0.2 eV or, if that minimum is no hop away, by a way no higher than its lowest hop. Values are for the settled form unless they say otherwise. Only intact H₂ was searched, and a split pair may lie lower. Its turning is treated as a harmonic vibration, which is crude in a wide void. A hop moves an O or H by over 1.5 Å to another site, or changes what an H is bonded to. It keeps any trapped electrons at every minimum and saddle on its way, and in r²SCAN has a barrier back of at least 0.15 eV. Its barrier is r²SCAN's highest saddle over the start, with no zero-point energy or correction for images. Where it has several, those within 0.1 eV of that one were tested too, and some lower ones, as where its prefactor is large. Its rate adds the waiting time over any of them that lengthens the wait by a quarter or more in some method. An untested one may still be the slowest. A rate is along that one way, and counts no time in any minimum but the start. A hop's end may fall further. A single hop may be undone, so these aren't the activation energies of diffusion. Climbing-image nudged elastic bands (NEBs) ran towards the likeliest neighbouring minima. A saddle was sought at each hump, and any that converged was relaxed down both sides, until saddles, or NEBs with no hump, joined the two ends, or a few rounds had run. The lowest hops found are given, with each sort of end in turn. Rates are from harmonic transition-state theory with quantum modes and no thermal expansion, times Skodje and Truhlar's tunnelling factor for a parabolic barrier. A prefactor is one saddle's rate divided by exp(−barrier/kT), so it includes the zero-point energy, which the barrier leaves out. Every method's rate has r²SCAN's prefactor, in which any other mode within 15 cm⁻¹ of zero counts as 15. The modes are the whole cell's, at the lower cutoff. Structures and charges are r²SCAN's. In, Ga and Zn count as bonded to O within 2.65, 2.35 and 2.5 Å, and to H within 2.45, 2.2 and 2.25. A bond to O is broken or made if it passes that by 0.15 Å on both sides. Coordinates are in Å from the O, the vacant site, the H or the middle of two H.", "film's_making": "The film is modelled by 7 cubic, periodic and stoichiometric cells of 153 atoms, with no surface and no hydrogen of their own. A learned potential cooled each from a melt, at 30 K/ps from 1,900 to 700 K, at no pressure. Most compositions were cooled more slowly, but those like this one then tend to crystallise. 3 more of this film's cells were dropped for beginning to crystallise. r²SCAN relaxed the cells to zero pressure, though a cube keeps a shear stress of about 1 GPa, and aged them: it put a vacancy (neutral, and +2) or a proton at each O, or a hydride beside each metal atom, relaxed, undid that and relaxed again, and kept any form that was over 0.04 eV lower with no O–O or metal–metal bond. A wider search can still find lower ones. A sputtered or ALD film isn't made so, and its structure may differ.", "known_errors": "At 34 sites r²SCAN's search was repeated with twice the effort and another seed. Of their 50 lowest barriers, 37 stayed within 0.05 eV. The rest moved by a median of 24%, and three several-fold, mostly as the defect began in another form. At the full cutoff and with opposite finite differences, 12 hops' r²SCAN prefactors moved by 0.08 of a decade (root mean square; 20%), but the harmonic approximation itself wasn't tested. Converged again in cells eight times as large, in r²SCAN at the lower cutoff, 61 barriers moved by 0.10 eV (root mean square; 12% of their mean), and most where the defect rearranges the film widely. Nine more had saddles whose filled level lay over r²SCAN's conduction edge or within 0.3 eV of it, and at least four of those ionised. Even with their electrons kept at the defect, the nine fell by 25% on average (17% in HSE06 at those structures), and two by over 75%. At the same structures, 31 r²SCAN barriers differed in VASP by 0.05 eV (root mean square; 6%). Against the RPA at the same structures, 36 barriers of defects with H were on average 12% lower in r²SCAN, and 7 to 8% in HSE06 and DD-PBE0, while HISS's scattered by 12%. For 24 of bare vacancies, the root mean square difference was 5% in HSE06 and DD-PBE0, 10% in r²SCAN and 14% in HISS.", "lab_check": "We found no measured barrier or rate that is known to be this defect's, so these values are unchecked. Models of films' anneals and transistors' drift that were built on like calculations have missed their tests against measurements.", "cell": {"atoms": "In18 Zn54 O81", "side_Å": 12.46, "film's_density_g/cm³": 6.03}, "site": "cell 6, site 120, an O that was chosen beside its cell's widest void", "charges": [{"charge": "0", "start": {"hydrogen_is": "H₂", "hydrogen": [{"nearest_O_Å": 2.107, "other_H_Å": 0.747, "Bader_charge_e": -0.01}, {"nearest_O_Å": 2.368, "other_H_Å": 0.747, "Bader_charge_e": -0.01}]}, "search": "33 relaxations at neighbouring places, 27 NEBs and 30 saddles", "hops": [{"hop": "from H₂ to one H on metal and a hydroxyl", "saddles_on_the_way": 1, "H_moves_Å": [0.61, 1.57], "film's_change": {"furthest_move": "Zn by 0.61 Å", "move_over_0.5_Å": "1 Zn", "bonds_broken": "1 Zn–O"}, "saddle": {"its_unstable_mode_moves_most": "H", "hydrogen": [{"nearest_O_Å": 2.221, "its_metals": "Zn at 1.86 Å (4 O)", "other_H_Å": 0.97, "Bader_charge_e": -0.39}, {"nearest_O_Å": 1.254, "next_O_Å": 2.69, "between_those_O_Å": 3.33, "nearest_O's_metals": "Zn at 1.88 Å (4 O), Zn at 1.97 Å (4 O), Zn at 2.16 Å (4 O)", "other_H_Å": 0.97, "Bader_charge_e": 0.38}], "atoms_within_3.5_Å_of_the_moving_H_xyz": "H 0.00 0.00 0.00; H 0.40 0.12 -0.87; O -0.52 -0.26 1.11; Zn -1.19 -0.50 -1.63; Zn 0.45 -1.78 1.63; Zn -0.19 1.30 2.25; O -1.66 1.51 -1.47; O -0.69 -2.38 -1.31; O 0.30 2.68 1.07; Zn -0.76 3.00 -0.58; Zn -2.49 -0.12 1.98; O 2.61 -0.73 -1.84; O 2.04 -2.52 0.54; Zn 1.32 -2.85 -1.27; Zn -1.86 -2.83 0.35", "imaginary_wavenumber_cm⁻¹": 819}, "end": {"hydrogen_is": "one H on metal and a hydroxyl", "hydrogen": [{"nearest_O_Å": 2.415, "its_metals": "Zn at 1.64 Å (3 O)", "other_H_Å": 1.42, "Bader_charge_e": -0.43}, {"nearest_O_Å": 1.004, "next_O_Å": 2.67, "between_those_O_Å": 2.98, "nearest_O's_metals": "Zn at 1.90 Å (4 O), Zn at 2.01 Å (4 O), Zn at 2.26 Å (4 O)", "other_H_Å": 1.42, "Bader_charge_e": 0.55}]}, "end_over_the_start_eV": {"r²SCAN": 0.34, "HSE06": 0.28, "DD-PBE0": 0.28, "HISS": 0.29, "HSE06, relaxed": 0.27}, "barrier_eV": {"r²SCAN": 0.52, "HSE06": 0.5, "DD-PBE0": 0.5, "HISS": 0.55, "HSE06, relaxed": 0.49}, "barrier's_range_across_methods": {"eV": 0.05, "percent_of_their_mean": 11}, "zero-point_change_eV": -0.02, "rates": {"100 °C": {"prefactor_THz": 8.2, "log10_of_the_rate_per_second": {"r²SCAN": 5.8, "HSE06": 6.2, "DD-PBE0": 6.1, "HISS": 5.5, "HSE06, relaxed": 6.2}, "range_in_decades": 0.7, "H's_rate_over_D's": 2.9}, "250 °C": {"prefactor_THz": 4.1, "log10_of_the_rate_per_second": {"r²SCAN": 7.6, "HSE06": 7.8, "DD-PBE0": 7.8, "HISS": 7.3, "HSE06, relaxed": 7.9}, "range_in_decades": 0.5, "H's_rate_over_D's": 2.4}, "400 °C": {"prefactor_THz": 2.7, "log10_of_the_rate_per_second": {"r²SCAN": 8.5, "HSE06": 8.7, "DD-PBE0": 8.6, "HISS": 8.3, "HSE06, relaxed": 8.7}, "range_in_decades": 0.4, "H's_rate_over_D's": 2.2}}}, {"hop": "from H₂ to one H on metal and a hydroxyl", "saddles_on_the_way": 1, "H_moves_Å": [1.56, 2.15], "film's_change": {"furthest_move": "O by 1.01 Å", "move_over_0.5_Å": "4 O", "bonds_broken": "1 In–O and 2 Zn–O", "bonds_made": "2 Zn–O"}, "saddle": {"its_unstable_mode_moves_most": "H", "hydrogen": [{"nearest_O_Å": 1.251, "next_O_Å": 2.57, "between_those_O_Å": 2.9, "nearest_O's_metals": "Zn at 1.96 Å (4 O), Zn at 1.98 Å (4 O), Zn at 2.01 Å (4 O)", "other_H_Å": 0.978, "Bader_charge_e": 0.38}, {"nearest_O_Å": 2.223, "its_metals": "Zn at 2.08 Å (4 O)", "other_H_Å": 0.978, "Bader_charge_e": -0.41}], "atoms_within_3.5_Å_of_the_moving_H_xyz": "H 0.00 0.00 0.00; H -0.55 -0.65 0.48; O 0.82 0.82 -0.46; Zn 1.86 0.79 1.27; Zn 1.30 -2.04 -0.47; Zn -0.24 2.47 -0.22; O 1.82 -1.26 1.30; Zn 1.13 0.31 -2.32; Zn -2.20 0.20 1.41; O -1.97 1.87 0.53; O 0.47 -1.55 -2.33; Zn 0.29 -1.13 2.68; O -2.92 -1.25 0.20; Zn -1.69 -2.55 0.92; O -1.01 0.20 3.06; O -0.07 -3.44 -0.02", "imaginary_wavenumber_cm⁻¹": 778}, "end": {"hydrogen_is": "one H on metal and a hydroxyl", "hydrogen": [{"nearest_O_Å": 0.978, "next_O_Å": 2.69, "between_those_O_Å": 3.04, "nearest_O's_metals": "Zn at 2.02 Å (4 O), Zn at 2.06 Å (4 O), Zn at 2.09 Å (4 O)", "other_H_Å": 1.786, "Bader_charge_e": 0.57}, {"nearest_O_Å": 2.641, "its_metals": "Zn at 1.68 Å (3 O), Zn at 1.77 Å (4 O)", "other_H_Å": 1.786, "Bader_charge_e": -0.46}]}, "end_over_the_start_eV": {"r²SCAN": 0.15, "HSE06": 0.02, "DD-PBE0": 0.03, "HISS": 0.07, "HSE06, relaxed": 0.02}, "barrier_eV": {"r²SCAN": 0.58, "HSE06": 0.54, "DD-PBE0": 0.55, "HISS": 0.67, "HSE06, relaxed": 0.54}, "barrier's_range_across_methods": {"eV": 0.13, "percent_of_their_mean": 23}, "zero-point_change_eV": -0.05, "rates": {"100 °C": {"prefactor_THz": 40.0, "log10_of_the_rate_per_second": {"r²SCAN": 5.8, "HSE06": 6.3, "DD-PBE0": 6.1, "HISS": 4.6, "HSE06, relaxed": 6.3}, "range_in_decades": 1.8, "H's_rate_over_D's": 3.1}, "250 °C": {"prefactor_THz": 16.0, "log10_of_the_rate_per_second": {"r²SCAN": 7.6, "HSE06": 8.0, "DD-PBE0": 7.9, "HISS": 6.8, "HSE06, relaxed": 8.0}, "range_in_decades": 1.3, "H's_rate_over_D's": 2.5}, "400 °C": {"prefactor_THz": 9.8, "log10_of_the_rate_per_second": {"r²SCAN": 8.7, "HSE06": 8.9, "DD-PBE0": 8.9, "HISS": 8.0, "HSE06, relaxed": 9.0}, "range_in_decades": 1.0, "H's_rate_over_D's": 2.2}}}, {"hop": "H₂ moves to another place", "saddles_on_the_way": 1, "H_moves_Å": [5.06, 5.21], "film's_change": {"furthest_move": "O by 0.57 Å", "move_over_0.5_Å": "1 O and 1 Zn", "bonds_broken": "1 Zn–O", "bonds_made": "1 In–O and 1 Zn–O"}, "saddle": {"its_unstable_mode_moves_most": "H", "hydrogen": [{"nearest_O_Å": 1.939, "its_metals": "Zn at 1.81 Å (4 O)", "other_H_Å": 0.761, "Bader_charge_e": -0.07}, {"nearest_O_Å": 1.851, "its_metals": "Zn at 2.01 Å (4 O)", "other_H_Å": 0.761, "Bader_charge_e": 0.07}], "atoms_within_3.5_Å_of_the_moving_H_xyz": "H 0.00 0.00 0.00; H -0.27 -0.42 -0.58; Zn 0.94 1.11 -1.07; O 0.99 1.31 1.03; O -1.48 -1.79 -0.28; Zn -0.52 -2.00 1.43; Zn -0.60 1.14 2.32; O -1.60 -0.53 2.24; Zn -2.76 -0.47 0.65; O 1.91 -0.36 -2.13; O -0.36 0.92 -2.80; O 1.28 -2.00 2.11; In 2.02 -0.02 2.50; Zn -1.84 -1.63 -2.20; O 0.49 3.14 -1.07", "imaginary_wavenumber_cm⁻¹": 318}, "end": {"hydrogen_is": "H₂", "hydrogen": [{"nearest_O_Å": 2.373, "its_metals": "Zn at 2.18 Å (4 O)", "other_H_Å": 0.756, "Bader_charge_e": -0.08}, {"nearest_O_Å": 2.013, "other_H_Å": 0.756, "Bader_charge_e": 0.06}]}, "end_over_the_start_eV": {"r²SCAN": 0.61, "HSE06": 0.62, "DD-PBE0": 0.63, "HISS": 0.68, "HSE06, relaxed": 0.62}, "barrier_eV": {"r²SCAN": 1.26, "HSE06": 1.26, "DD-PBE0": 1.26, "HISS": 1.32, "HSE06, relaxed": 1.26}, "barrier's_range_across_methods": {"eV": 0.06, "percent_of_their_mean": 5}, "zero-point_change_eV": 0.04, "rates": {"100 °C": {"prefactor_THz": 1.4, "log10_of_the_rate_per_second": {"r²SCAN": -4.9, "HSE06": -4.8, "DD-PBE0": -4.9, "HISS": -5.7, "HSE06, relaxed": -4.9}, "range_in_decades": 0.8, "H's_rate_over_D's": 1.2}, "250 °C": {"prefactor_THz": 1.7, "log10_of_the_rate_per_second": {"r²SCAN": 0.1, "HSE06": 0.1, "DD-PBE0": 0.1, "HISS": -0.5, "HSE06, relaxed": 0.1}, "range_in_decades": 0.6, "H's_rate_over_D's": 1.3}, "400 °C": {"prefactor_THz": 1.8, "log10_of_the_rate_per_second": {"r²SCAN": 2.8, "HSE06": 2.8, "DD-PBE0": 2.8, "HISS": 2.4, "HSE06, relaxed": 2.8}, "range_in_decades": 0.4, "H's_rate_over_D's": 1.4}}}]}], "note_on_the_runs": "A run of rough relaxations has up to four, with the time of all and the steps of the longest.", "run_times": ["rough r²SCAN relaxations of a search, in our DFT code, 9 runs (155 atoms): 78 to 457 s each on 8 vCPUs (AMD EPYC).", "rough r²SCAN bands, with their saddles and descents, in our DFT code, 27 runs (155 atoms): 162 to 2,318 s each on 8 vCPUs (AMD EPYC, Intel Xeon).", "r²SCAN saddle search and single point, in our DFT code, 3 runs (155 atoms): 195 to 263 s each on 8 vCPUs (AMD EPYC, Intel Xeon).", "single points in HSE06, DD-PBE0, HISS, with the search for lower states, in our DFT code, 6 runs (155 atoms): 33 to 74 s each on one H200.", "HSE06 saddle search and single point, in our DFT code, 3 runs (155 atoms): 21 to 34 s each on one H200.", "r²SCAN relaxation and single point, in our DFT code, 3 runs (155 atoms): 212 to 225 s each on 8 vCPUs (AMD EPYC).", "HSE06 relaxation and single point, in our DFT code, 3 runs (155 atoms): 18 to 19 s each on one H200.", "the whole cell's rough r²SCAN force constants, by finite differences, in our DFT code, 4 runs (155 atoms): 131 to 142 s each on one H200."]}